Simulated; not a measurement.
{"formula": "CsRbZnF5", "space_group": "Pmmm", "property": "altermagnetism and spin splitting", "method": {"name": "r²SCAN", "program": "dft", "known_error": "Its classing of a given order agreed with a second analysis for all 137 antiferromagnets in our tests, so it is as sure as the calculated order and structure."}, "notes": ["These values belong to the calculated collinear order, which may well not be the real one, and another order would have others.", "The remaining notes are on the crystal's structure and ground state.", "By the formula's charges, its anions' p bands have holes, which r²SCAN tends to spread too far. A real crystal would probably trap those, on single anions or between two, and so have a wider gap.", "r²SCAN can choose the wrong magnetic order, or give one to a crystal that really has none."], "structure": {"cell": {"a": 4.145, "b": 5.946, "c": 6.409}, "sites": [["Cs", "1a", 0, 0, 0], ["Rb", "1g", 0, 0.5, 0.5], ["Zn", "1d", 0.5, 0, 0.5], ["F", "1c", 0, 0, 0.5], ["F", "4v", 0.5, 0.2245, 0.2937]], "relaxed_in": "r²SCAN", "starting_structure": "a guess, made by putting other elements into another crystal's structure, and relaxing or resizing it with learned potentials"}, "values": {"is_altermagnet": false, "largest_spin_moment_within_a_sphere_μB": 0.3}, "ground_state": {"method": "r²SCAN", "program": "dft", "energy_above_hull_meV_per_atom": 0, "magnetic_order": "antiferromagnetic"}, "notes_on_the_results": {"notes": ["In the calculated order, spins are opposed in all of the Zn–Zn pairs at 4.15 Å and in all at 5.95 Å. The real crystal's pattern can be another.", "It isn't an altermagnet, since a translation takes one spin's atoms to the other's, which makes the two spins' bands the same at every k-point. None of the orders that were searched is one."]}}